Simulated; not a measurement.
{"solid": "Ni23B6", "about": "A crystal that was tested as a rival to conductors in their atomic layer deposition. It may be unstable, or no solid at these temperatures. It was relaxed from a database's structure, with no shaking. No other forms were searched, so this needn't be the lowest or the usual one.", "method": "Plane-wave PAW DFT, with no Hubbard U or spin–orbit coupling. rev-vdW-DF2 made the structures, and the other functionals are single points on those. Each energy had a search for lower electronic states, and is extrapolated to no smearing. optB88-vdW is close kin to rev-vdW-DF2, so their agreement shows little, and RPBE has no dispersion, which leaves layered and molecular crystals strained or unbound. Every functional's thermal terms come from rev-vdW-DF2's harmonic phonons (by phonopy), at a fixed volume, with no electronic, magnetic or configurational entropy. Melting, sublimation and other changes of phase are ignored.", "lab_check": "This sort of solid hasn't been checked against measurements here.", "formation_in_eV_an_atom": {"from": "solid Ni and α-boron", "static_energy": {"rev-vdW-DF2": -0.189, "r²SCAN+rVV10": -0.171, "optB88-vdW": -0.169, "RPBE": -0.182}, "agreement_on_that": "The methods agree on the sign, and range over 0.02 eV an atom, or 11% of their mean.", "enthalpy_at_298_K": {"rev-vdW-DF2": -0.195, "r²SCAN+rVV10": -0.177, "optB88-vdW": -0.175, "RPBE": -0.188}, "free_energy_at_200_°C": {"rev-vdW-DF2": -0.203, "r²SCAN+rVV10": -0.185, "optB88-vdW": -0.183, "RPBE": -0.196}, "free_energy_at_300_°C": {"rev-vdW-DF2": -0.205, "r²SCAN+rVV10": -0.187, "optB88-vdW": -0.185, "RPBE": -0.198}, "free_energy_at_400_°C": {"rev-vdW-DF2": -0.207, "r²SCAN+rVV10": -0.189, "optB88-vdW": -0.187, "RPBE": -0.2}}, "in_rev-vdW-DF2": {"space_group": "Fm-3m (225)", "volume_in_Å³_an_atom": 9.67, "shortest_distances_in_Å": {"B–B": 3.322, "B–Ni": 2.068, "Ni–Ni": 2.364}, "structure": {"cell": {"a_Å": 7.348, "b_Å": 7.348, "c_Å": 7.348, "alpha": 60.0, "beta": 60.0, "gamma": 60.0}, "fractional_positions": "Ni 0.0000 0.0000 0.3384; Ni 0.0000 0.0000 0.6616; Ni 0.0000 0.3384 0.0000; Ni 0.6616 0.0000 0.3384; Ni 0.3384 0.0000 0.0000; Ni 0.0000 0.6616 0.0000; Ni 0.3384 0.0000 0.6616; Ni 0.0000 0.6616 0.3384; Ni 0.3384 0.6616 0.0000; Ni 0.6186 0.1441 0.6186; Ni 0.3814 0.3814 0.8559; Ni 0.8559 0.3814 0.3814; Ni 0.3814 0.3814 0.3814; Ni 0.1441 0.6186 0.6186; Ni 0.6186 0.6186 0.6186; Ni 0.6186 0.6186 0.1441; Ni 0.3814 0.8559 0.3814; Ni 0.6616 0.0000 0.0000; Ni 0.0000 0.3384 0.6616; Ni 0.6616 0.3384 0.0000; Ni 0.2500 0.2500 0.2500; Ni 0.7500 0.7500 0.7500; Ni 0.0000 0.0000 0.0000; B 0.7261 0.7261 0.2739; B 0.7261 0.2739 0.7261; B 0.2739 0.7261 0.2739; B 0.7261 0.2739 0.2739; B 0.2739 0.7261 0.7261; B 0.2739 0.2739 0.7261"}, "phonons": {"atoms_in_the_supercell": 116, "highest_in_cm⁻¹_with_no_LO–TO_splitting": 561, "zero_point_energy_in_eV_an_atom": 0.049, "entropy_at_298_K_in_J/K_a_mole_of_formula_units": 704.2}}, "moments_in_μB": {"rev-vdW-DF2": {"largest_on_an_atom": 0.35, "net_a_formula_unit": 1.68}, "r²SCAN+rVV10": {"largest_on_an_atom": 1.06, "net_a_formula_unit": 2.87}, "optB88-vdW": {"largest_on_an_atom": 0.32, "net_a_formula_unit": 1.47}, "RPBE": {"largest_on_an_atom": 0.46, "net_a_formula_unit": 2.63}}, "doubts": ["Only collinear magnetic orders that fit this cell were searched."], "run_times": ["rev-vdW-DF2 relaxation of a crystal (29 atoms): 22 s on 16 vCPUs (AMD EPYC).", "rev-vdW-DF2 single point, with a search for lower electronic states (29 atoms): 65 s on 16 vCPUs (AMD EPYC).", "r²SCAN+rVV10 single point, with a search for lower electronic states (29 atoms): 637 s on 16 vCPUs (AMD EPYC).", "optB88-vdW single point, with a search for lower electronic states (29 atoms): 75 s on 16 vCPUs (AMD EPYC).", "RPBE single point, with a search for lower electronic states (29 atoms): 81 s on 16 vCPUs (AMD EPYC).", "rev-vdW-DF2 forces for phonopy's finite displacements, in the DFT code (116 atoms): 1,860 s on 16 vCPUs (AMD EPYC)."]}